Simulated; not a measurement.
{"formula": "Y2FeIr3", "space_group": "R-3m", "property": "magnetic ground state among collinear orders", "method": {"name": "r²SCAN", "program": "dft", "known_error": "On metals of V to Ni other than oxides and halides in our tests, it told rightly whether a magnet has a net moment or is an antiferromagnet in 82 of 96, made strong magnets' net moments 14% too large on average, and gave moments to 13 of 22 that have no magnetic order. Its competing phases and elements may have used one too. Put on one zero, their energies agreed within 0.13 meV per atom in nine of ten, but about one magnetic run in fifty ended in another state."}, "notes": ["The moments are spins alone, and a site's is that within a sphere whose radius is about 0.4 of its atom's shortest bond.", "The values with spin–orbit coupling rest on a further run, with no atom moved and the spins started along c. All the others leave it out.", "Plain r²SCAN's moments in the antiferromagnetic metals that we tested were about right where the measured ones are large, but 1 to 2 μB too high where those are about 2 μB or less. Plain r²SCAN also gives moments, small or large, to many metals that have no magnetic order."], "caution": "Some of these results are doubtful; see the notes after them.", "values": {"magnetic_order": "antiferromagnetic", "kind_of_order_is_decided_in_this_method": true, "net_moment_μB_per_formula_unit": 0.0, "site_moments_μB": {"Y": [0.03, -0.03], "Fe": [2.93, -2.93], "Ir": [0.16, -0.16, 0.0]}, "with_spin_orbit": {"sizes_of_spin_moments_μB": {"Fe": 2.93, "Ir": {"from": 0.0, "to": 0.15}}}, "without_it_on_the_same_k_points": {"sizes_of_spin_moments_μB": {"Fe": 2.94, "Ir": {"from": 0.0, "to": 0.16}}}, "list_of_orders": [{"order": "the ground state's order (spins opposed in 1/3 of the Fe–Fe pairs at 5.13 Å)", "energy_meV_per_magnetic_atom": -24}, {"order": "parallel spins", "energy_meV_per_magnetic_atom": 0}, {"order": "spins opposed in 2/3 of the Fe–Fe pairs at 5.13 Å", "energy_meV_per_magnetic_atom": 23}, {"order": "spins opposed in all of the Fe–Fe pairs at 5.13 Å", "energy_meV_per_magnetic_atom": 55}]}, "structure": {"cell": {"a": 5.479, "c": 12.118}, "sites": [["Y", "6c", 0, 0, 0.3732], ["Fe", "3a", 0, 0, 0], ["Ir", "9d", 0.5, 0, 0.5]], "relaxed_in": "r²SCAN", "starting_structure": "a guess, made by putting other elements into another crystal's structure, and relaxing or resizing it with learned potentials"}, "ground_state": {"method": "r²SCAN", "program": "dft", "energy_above_hull_meV_per_atom": 0}, "notes_on_the_results": {"notes": ["By their coarse meshes of k-points, the list's energies can be several meV off.", "Learned potentials relaxed some other structures of this formula and put them higher, and DFT didn't calculate them, so one may still be lower.", "Spins are opposed in 1/3 of the Fe–Fe pairs at 5.13 Å and in 2/3 at 5.48 Å. The spins form alternating (101) layers, 4.4 Å apart.", "This is the lowest state found from five collinear starts. The list's distances and energies, per Fe, are from rougher runs with fewer k-points, on the structure relaxed from parallel spins. With the two compared states relaxed and with the full k-points, this state lies 21 meV per Fe below parallel spins. The list leaves out the state without moments, which lies at +1174."]}}